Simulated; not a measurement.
{"formula": "Ta2PtTe7", "space_group": "C2/m", "property": "orbital make-up of the electronic states", "method": {"name": "r²SCAN+rVV10, with Löwdin's projections of the states", "program": "our DFT code", "known_error": "In our tests on 61 crystals, our DFT code and VASP agreed within 0.05 eV on a centre and 1 point on a share nine times in ten, but another choice of orbitals often changes a share by 10 to 60% of itself, and typically moves a centre by 0.1 eV, or by 0.3 for an early metal's d and 0.7 for a metal's p."}, "notes": ["Our DFT code projects the states on free atoms' orbitals, made orthogonal by Löwdin's method, and our own script averages over energy, so counts and shares are approximate.", "A shell's centre is the mean energy of the middle 80% of its filled states, over all its element's atoms, and its marks are the means around their 10% and 90% points. Its count includes its share of the bonds, so a formally empty shell has one too.", "Energies are from the Fermi level, and states are counted down to −12 eV, or −17 for Ta 5d, Te 5s and Te 5p. A shell may have gaps between its marks, so its centre is a mean and needn't be a level. Weight in a distant band can pull a mark far out, and the centre too.", "Densities of states are of both spins, and are converged to about 5%, except beside narrow peaks and in dips. Those at the Fermi level are averaged over about 0.1 eV, so beside a steep edge they take in its tail.", "The rest of the states lies in shells that aren't named, such as most elements' outer s, or in no orbital, as between the atoms. Most metals' empty p shells aren't projected on, so their neighbours' counts and shares take in part of that weight.", "These states are calculated without spin–orbit coupling, which would split Pt 5d, Ta 5d and Te 5p."], "values": {"filled_shells": {"Pt 5d": {"electrons_per_atom": 8.8, "centre_eV": -4.33, "lower_mark_eV": -5.9, "upper_mark_eV": -2.2}, "Ta 5d": {"electrons_per_atom": 4.0, "centre_eV": -3.03, "lower_mark_eV": null, "upper_mark_eV": -1.0}, "Te 5s": {"electrons_per_atom": 1.8, "centre_eV": -11.64, "lower_mark_eV": -13.0, "upper_mark_eV": -6.9}, "Te 5p": {"electrons_per_atom": 4.2, "centre_eV": -3.39, "lower_mark_eV": -6.0, "upper_mark_eV": -1.1}}, "states_at_the_fermi_level_per_eV_per_atom": 0.15, "mean_states_per_eV_per_atom_in_ranges_from_the_fermi_level": {"−1.5 to 0 eV": 0.45, "−0.3 to 0 eV": 0.16, "0 to 0.3 eV": 0.12, "0 to 1.5 eV": 0.53}, "shares_at_the_fermi_level_percent": {"Te 5p": 56, "Ta 5d": 35, "Pt 5d": 3, "Te 5s": 2, "the rest": 5}, "states_at_the_fermi_level_per_eV_per_atom_of_its_element": {"Pt 5d": 0.041, "Ta 5d": 0.27, "Te 5s": 0.004, "Te 5p": 0.12}}, "structure": {"cell": {"a": 15.624, "b": 3.766, "c": 20.128, "beta": 110.53}, "sites": [["Pt", "4i", 0.1897, 0, 0.2029], ["Ta", "4i", 0.2693, 0, 0.9052], ["Ta", "4i", 0.3503, 0, 0.6054], ["Te", "4i", 0.0245, 0, 0.4155], ["Te", "4i", 0.0689, 0, 0.2861], ["Te", "4i", 0.1463, 0, 0.9852], ["Te", "4i", 0.2384, 0, 0.6975], ["Te", "4i", 0.2964, 0, 0.448], ["Te", "4i", 0.3501, 0, 0.1775], ["Te", "4i", 0.4248, 0, 0.8772]], "relaxed_in": "r²SCAN+rVV10", "starting_structure": "a guess, made by putting other elements into another crystal's structure, and relaxing or resizing it with learned potentials"}, "ground_state": {"method": "r²SCAN+rVV10", "program": "our DFT code", "energy_above_hull_meV_per_atom": 8, "magnetic_order": "none"}, "notes_on_the_results": {"notes": ["Part of Ta 5d lies far down, among the s bands, which pull its lower mark down to −8.0 eV, so that isn't given as a value.", "Within 1.5 eV of the Fermi level the density of states, per eV and atom and averaged over about 0.1 eV, is highest (0.88) at +1.05 eV. Within 1.5 eV of the Fermi level it is lowest (0.12) at +0.15 eV."]}, "run_times": {"this_property": ["Our DFT code, r²SCAN+rVV10 single point with density of states (20 atoms, 10×10×10 k-mesh, 18×18×18 k-mesh for the density of states): 32 min on 16 vCPUs (Intel Xeon)."]}}